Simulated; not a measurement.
{"solid": "HfCl3", "about": "A crystal that was calculated as a possible film or rival in conductors' atomic layer deposition. It may be unstable, or no solid at these temperatures. It was relaxed from 3 structures of databases, of which the lowest goes on, with no shaking. At least one start is another compound's, with an element replaced. No other forms were searched, so this needn't be the lowest or the usual one.", "method": "Plane-wave PAW DFT, with no Hubbard U or spin–orbit coupling. rev-vdW-DF2 made the structures, and the other functionals are single points on those. Each energy had a search for lower electronic states, and is extrapolated to no smearing. optB88-vdW is close kin to rev-vdW-DF2, so their agreement shows little, and RPBE has no dispersion, which leaves layered and molecular crystals strained or unbound. Every functional's thermal terms come from rev-vdW-DF2's harmonic phonons (by phonopy), at a fixed volume, with no electronic, magnetic or configurational entropy. Melting, sublimation and other changes of phase are ignored.", "lab_check": "This sort of solid hasn't been checked against measurements here.", "formation_in_eV_an_atom": {"from": "solid Hf and Cl₂ as an ideal gas at 1 bar", "static_energy": {"rev-vdW-DF2": -1.844, "r²SCAN+rVV10": -2.016, "optB88-vdW": -1.925, "RPBE": -1.606}, "agreement_on_that": "The methods agree on the sign, and range over 0.41 eV an atom, or 22% of their mean.", "enthalpy_at_298_K": {"rev-vdW-DF2": -1.83, "r²SCAN+rVV10": -2.001, "optB88-vdW": -1.911, "RPBE": -1.591}, "free_energy_at_200_°C": {"rev-vdW-DF2": -1.549, "r²SCAN+rVV10": -1.72, "optB88-vdW": -1.63, "RPBE": -1.31}, "free_energy_at_300_°C": {"rev-vdW-DF2": -1.492, "r²SCAN+rVV10": -1.663, "optB88-vdW": -1.573, "RPBE": -1.253}, "free_energy_at_400_°C": {"rev-vdW-DF2": -1.435, "r²SCAN+rVV10": -1.607, "optB88-vdW": -1.516, "RPBE": -1.197}}, "in_rev-vdW-DF2": {"space_group": "P6_3/mcm (193)", "volume_in_Å³_an_atom": 25.96, "shortest_distances_in_Å": {"Cl–Hf": 2.526, "Hf–Hf": 2.966}, "structure": {"cell": {"a_Å": 6.359, "b_Å": 6.359, "c_Å": 5.932, "alpha": 90.0, "beta": 90.0, "gamma": 120.0}, "fractional_positions": "Hf 0.0000 0.0000 0.5000; Hf 0.0000 0.0000 0.0000; Cl 0.6784 0.6784 0.7500; Cl 0.0000 0.6784 0.2500; Cl 0.3216 0.3216 0.2500; Cl 0.0000 0.3216 0.7500; Cl 0.3216 0.0000 0.7500; Cl 0.6784 0.0000 0.2500"}, "other_forms": [{"space_group": "C2/m (12)", "higher_by_eV_an_atom": 0.036}, {"space_group": "P-1 (2)", "higher_by_eV_an_atom": 0.004}], "phonons": {"atoms_in_the_supercell": 24, "highest_in_cm⁻¹_with_no_LO–TO_splitting": 321, "zero_point_energy_in_eV_an_atom": 0.03, "entropy_at_298_K_in_J/K_a_mole_of_formula_units": 148.3}}, "moments_in_μB": {"r²SCAN+rVV10": {"largest_on_an_atom": 0.13, "net_a_formula_unit": 0.17}, "RPBE": {"largest_on_an_atom": 0.09, "net_a_formula_unit": 0.13}}, "doubts": ["Only collinear magnetic orders that fit this cell were searched. Without a U these functionals describe such a salt's open d shells poorly.", "Some of these results are doubtful; see the notes after them."], "notes_on_the_results": {"doubts": ["0.5% of its modes are imaginary, down to 22i cm⁻¹, so either this structure would distort or the supercell or its k-mesh is too small. They count as 50 cm⁻¹, which makes its entropy doubtful."]}, "run_times": ["rev-vdW-DF2 relaxation of a crystal, 3 runs (8 to 24 atoms): 13 to 43 s each on 16 vCPUs (Intel Xeon).", "rev-vdW-DF2 single point, with a search for lower electronic states, 3 runs (8 to 24 atoms): 11 to 173 s each on 16 vCPUs (AMD EPYC, Intel Xeon).", "r²SCAN+rVV10 single point, with a search for lower electronic states (8 atoms): 34 s on 16 vCPUs (Intel Xeon).", "optB88-vdW single point, with a search for lower electronic states (8 atoms): 21 s on 16 vCPUs (Intel Xeon).", "RPBE single point, with a search for lower electronic states (8 atoms): 12 s on 16 vCPUs (AMD EPYC).", "rev-vdW-DF2 forces for phonopy's finite displacements, in the DFT code (24 atoms): 134 s on 16 vCPUs (Intel Xeon)."]}